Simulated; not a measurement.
{"property": "nucleation of a metal on a surface: a small cluster, flat against heaped", "metal": "Pd", "atoms": 2, "substrate": "bare ZrN(100)", "series": ["Pd clusters on bare ZrN(100), by the number of atoms", "Clusters of 2 atoms on bare ZrN(100), by the metal", "Clusters of 2 Pd atoms, by the substrate"], "slab": "The slab was cut from the bulk crystal, with 4 atomic layers. The lowest 2 are held at the bulk's places. Its cell has 104 atoms. ", "method": "Plane-wave PAW DFT, with a dipole correction, a 3×3 k-mesh and 0.15 eV of Gaussian smearing, from which the energies are extrapolated to none. r²SCAN+rVV10 (cutoff 510 eV) chose the structures. RPBE (510 eV) and PBEsol (510 eV) relaxed those again wherever they give a value, with no wider search. All are on r²SCAN+rVV10's lattice. In the DFT code each final energy had a search for lower electronic states with collinear spins, which doesn't try every magnetic order. There is no spin–orbit, zero-point or thermal term, and no vibrations were calculated. The free atom is in each method's lowest state, which needn't be the real atom's.", "search": "The learned potentials PET-MAD-S v1.6.0 and PET-OMat-S v1.0.0 (with D3) and a third one relaxed 350 random, grown and altered starts, and any that split or came within 4.3 Å of its periodic image was dropped. r²SCAN+rVV10 at 450 eV on a 2×2 k-mesh shifted off Γ began to relax 10 of their low structures, and went on with 4, of which 3 had the full settings. A potential also chose some of the relaxations' steps, but every structure here ends on DFT's own forces (at most 0.06 eV/Å, or 0.08 in the other relaxed methods).", "definitions": "A cluster is heaped if an atom sits on top of others, or stands over 1.2 Å above one and clearly further from the slab, so an upright one counts. Any other is called flat, and can be tilted, puckered or even three-dimensional. Either may be a saddle. One under which a bond of the slab has parted counts apart, as reacted. Reactions, alloying and defects weren't searched for. But for their difference, the energies are of the lower of flat and heaped, and a positive binding is a gain.", "known_errors": "This method missed our own marks against measurements. In r²SCAN+rVV10, dimers' binding on metals had a median error of 47% (0.09 eV; always guessing the measured median gives 34%), too strong in 6 of 14, with the right sign in 10 of 11 changes over 0.1 eV. Lone atoms' binding, nearly all on metals, had a median error of 26% (0.53 eV; always guessing the measured median gives 15%), too strong in 21 of 26, with the right sign in 48 of 62 changes over 0.1 eV. Whether the flat cluster of six is the lower gave the observed wetting in 50 of 59 pairs, and wrongly said 'wets' in 9 and 'does not wet' in 0, while guessing that metals alone are wetted gets 50. No nitride, silica or passivated face was among these. A search of twice the effort from another seed, on 25 random pairs of this sort, ended over 0.1 eV lower for 8 of 129 structures and as much higher for 1 (by at most 1.2 eV, or 11% of that one's binding against free atoms). It found 6 forms that the first hadn't, and missed 3. With a denser mesh (and a metal one layer thicker) or a wider sheet, the binding per atom of 12 clusters of four against free atoms moved by at most 0.09 eV (2%). Heaped less flat moved by at most 0.11 eV (10% of its mean size), but for one case whose new search missed the lowest heap, by 2.0 eV.", "doubts": ["Bulk Pd is magnetic in r²SCAN+rVV10 and RPBE, which the real metal isn't."], "energies_eV": {"binding per atom, against lone adatoms": {"r²SCAN+rVV10": 0.25, "RPBE": 0.23, "PBEsol": 0.35}, "binding of the last atom, against a lone adatom": {"r²SCAN+rVV10": 0.5, "RPBE": 0.46, "PBEsol": 0.7}, "energy per atom over the bulk metal": {"r²SCAN+rVV10": 0.72, "RPBE": 0.5, "PBEsol": 0.76}, "binding per atom, against free atoms": {"r²SCAN+rVV10": 3.72, "RPBE": 2.59, "PBEsol": 3.69}}, "agreement_on_the_sign": {"binding per atom, against lone adatoms": "all 3 methods agree"}, "forms_not_found": {"heaped": "Of the heaped structures that r²SCAN+rVV10 followed, 2 became flat."}, "structures_in_r²SCAN+rVV10": {"surface_cell_ang": [[11.67, 0.0], [0.0, 11.67]], "flat": {"shape": "a line", "raised_atoms": 0, "distances_between_neighbours_ang": [2.66], "each_atom's_nearest_in_the_slab_ang": ["N 2.10", "N 2.10"], "heights_over_the_clean_slab's_highest_atom_but_H_ang": [1.87, 1.87], "largest_move_of_a_slab_atom_but_H_ang": 0.21, "bader_charge_e": -1.07, "atoms'_Hirshfeld_moments_muB": [0.0, 0.0], "moment_of_the_cell_muB": 0.0, "work_function_eV": 3.24, "binding_within_the_cluster_lifted_off_and_frozen_eV": 1.4, "binding_of_that_frozen_cluster_to_the_slab_eV": 6.04, "distance_to_its_periodic_image_ang": 9.6, "atoms_from_its_middle_ang": ["Pd -0.74 -1.11 0.00", "Pd 0.74 1.11 0.00"], "nearest_slab_atoms_ang": ["N 0.93 1.41 -2.07", "N -0.95 -1.42 -2.06", "Zr 1.38 -0.93 -1.88", "Zr -1.40 0.93 -1.88", "Zr 3.16 1.81 -1.97", "Zr 0.45 3.62 -1.98", "Zr -3.17 -1.82 -1.98", "Zr -0.47 -3.62 -1.98"]}}, "lone_adatom": {"binding_against_the_free_atom_eV": {"r²SCAN+rVV10": 3.47, "RPBE": 2.36, "PBEsol": 3.33}, "in_r²SCAN+rVV10": {"each_atom's_nearest_in_the_slab_ang": ["N 2.08"], "heights_over_the_clean_slab's_highest_atom_but_H_ang": [1.85], "largest_move_of_a_slab_atom_but_H_ang": 0.23, "bader_charge_e": -0.71, "atoms'_Hirshfeld_moments_muB": [0.6], "moment_of_the_cell_muB": 0.5, "work_function_eV": 2.98}}, "free_atom's_unpaired_electrons": {"r²SCAN+rVV10": 0.0, "RPBE": 0.0, "PBEsol": 0.0}, "bulk_metal_cohesive_energy_eV": {"r²SCAN+rVV10": 4.44, "RPBE": 3.09, "PBEsol": 4.44}, "clean_slab_in_r²SCAN+rVV10": {"work_function_eV": 2.29}, "run_times": ["relaxations with a learned potential, and not DFT, 5 runs (105 to 106 atoms): 1 to 7 s each on one shared H100.", "search for a cluster's structures on the learned potential PET-MAD-S v1.6.0, 2 runs (105 to 106 atoms): 232 to 248 s each on 8 vCPUs (AMD EPYC).", "search for a cluster's structures on the learned potential PET-OMat-S v1.0.0, 2 runs (105 to 106 atoms): 162 to 464 s each on 8 vCPUs (AMD EPYC).", "r²SCAN+rVV10 points of a first look at a cluster, in the DFT code, 6 runs (105 to 106 atoms): 138 to 431 s each on 8 vCPUs (AMD EPYC 9755, Intel Xeon).", "r²SCAN+rVV10 points of a first look at a cluster (first steps chosen on PET-MAD-S v1.6.0, corrected to them), in the DFT code, 5 runs (105 to 106 atoms): 148 to 400 s each on 8 vCPUs (AMD EPYC 9755, Intel Xeon).", "r²SCAN+rVV10 points of a first look at a cluster (first steps chosen on PET-OMat-S v1.0.0, corrected to them), in the DFT code, 5 runs (105 to 106 atoms): 147 to 357 s each on 8 vCPUs (AMD EPYC 9755, Intel Xeon).", "r²SCAN+rVV10 points that relax a cluster (first steps chosen on PET-MAD-S v1.6.0, corrected to them), in the DFT code, 2 runs (106 atoms): 286 to 777 s each on 8 vCPUs (Intel Xeon).", "r²SCAN+rVV10 points that relax a cluster (first steps chosen on PET-OMat-S v1.0.0, corrected to them), in the DFT code, 4 runs (105 to 106 atoms): 195 to 1,618 s each on 8 vCPUs (AMD EPYC, Intel Xeon).", "r²SCAN+rVV10 points that relax a cluster, with the search for lower states (first steps chosen on PET-MAD-S v1.6.0, corrected to them), in the DFT code, 2 runs (105 to 106 atoms): 1,680 to 3,870 s each on 32 vCPUs (Intel Xeon).", "r²SCAN+rVV10 points that relax a cluster, with the search for lower states (first steps chosen on PET-OMat-S v1.0.0, corrected to them), in the DFT code, 2 runs (106 atoms): 550 to 991 s each on 32 vCPUs (AMD EPYC).", "r²SCAN+rVV10 points that relax a cluster, with the search for lower states, in the DFT code, 2 runs (105 to 106 atoms): 517 to 2,489 s each on 32 vCPUs (AMD EPYC).", "RPBE points that relax a cluster, with the search for lower states (first steps chosen on PET-OMat-S v1.0.0, corrected to them), in the DFT code (106 atoms): 262 s on 32 vCPUs (AMD EPYC).", "PBEsol points that relax a cluster, with the search for lower states (first steps chosen on PET-OMat-S v1.0.0, corrected to them), in the DFT code (106 atoms): 536 s on 32 vCPUs (AMD EPYC).", "r²SCAN+rVV10 single points of a cluster lifted off its slab, with the search for lower states, in the DFT code (2 atoms): 70 s on 8 vCPUs (AMD EPYC 9755).", "r²SCAN+rVV10 relaxation of a clean slab (104 atoms): 687 s on 16 vCPUs (AMD EPYC).", "test of whether clusters break a slab's bonds, on the learned potential PET-MAD-S v1.6.0 (108 atoms): 85 s on 4 vCPUs (Intel Xeon).", "test of whether clusters break a slab's bonds, on the learned potential PET-OMat-S v1.0.0 (108 atoms): 72 s on 4 vCPUs (Intel Xeon).", "drawing of a cluster's random starts, 14 runs (105 to 110 atoms): 2 to 3 s each on 4 vCPUs (AMD EPYC, Intel Xeon).", "RPBE relaxation of a clean slab, 2 runs (104 atoms): 42 to 784 s each on 16 vCPUs (AMD EPYC).", "RPBE points that relax a cluster, with the search for lower states (first steps chosen on PET-MAD-S v1.6.0, corrected to them), in the DFT code (105 atoms): 558 s on 32 vCPUs (AMD EPYC).", "PBEsol relaxation of a clean slab, 2 runs (104 atoms): 45 to 915 s each on 16 vCPUs (AMD EPYC).", "PBEsol points that relax a cluster, with the search for lower states (first steps chosen on PET-MAD-S v1.6.0, corrected to them), in the DFT code (105 atoms): 499 s on 32 vCPUs (AMD EPYC).", "r²SCAN+rVV10 single point of a clean slab, with the search for lower states, in the DFT code (104 atoms): 641 s on 16 vCPUs (AMD EPYC).", "r²SCAN+rVV10 states of a free atom in the DFT code (1 atoms): 108 s on 8 vCPUs (AMD EPYC).", "r²SCAN+rVV10 relaxation of a bulk metal in the DFT code (1 atoms): 13 s on 8 vCPUs (AMD EPYC).", "RPBE single point of a clean slab, with the search for lower states, in the DFT code (104 atoms): 380 s on 16 vCPUs (AMD EPYC).", "RPBE states of a free atom in the DFT code (1 atoms): 17 s on 8 vCPUs (AMD EPYC).", "RPBE relaxation of a bulk metal in the DFT code (1 atoms): 14 s on 8 vCPUs (AMD EPYC).", "PBEsol single point of a clean slab, with the search for lower states, in the DFT code (104 atoms): 379 s on 16 vCPUs (AMD EPYC).", "PBEsol states of a free atom in the DFT code (1 atoms): 21 s on 8 vCPUs (AMD EPYC).", "PBEsol relaxation of a bulk metal in the DFT code (1 atoms): 9 s on 8 vCPUs (AMD EPYC)."]}